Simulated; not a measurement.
{"property": "nucleation of a metal on a surface: a small cluster, flat against heaped", "metal": "In", "atoms": 3, "substrate": "bare wurtzite ZnO(10-10)", "series": ["In clusters on bare wurtzite ZnO(10-10), by the number of atoms", "Clusters of 3 atoms on bare wurtzite ZnO(10-10), by the metal", "Clusters of 3 In atoms, by the substrate"], "slab": "The slab was cut from the bulk crystal, with 4 bilayers, of which the lowest 2 are held. Its back is bare and relaxed. Its cell has 128 atoms.", "method": "Plane-wave PAW DFT, with a dipole correction, a 2×2 k-mesh shifted off Γ and 0.03 eV of Gaussian smearing, from which the energies are extrapolated to none. r²SCAN+rVV10 (cutoff 570 eV) chose the structures. PBEsol (510 eV) and rev-vdW-DF2 (510 eV) relaxed those again wherever they give a value, with no wider search. All are on r²SCAN+rVV10's lattice. In the DFT code each final energy had a search for lower electronic states with collinear spins, which doesn't try every magnetic order. There is no spin–orbit, zero-point or thermal term, and no vibrations were calculated. The free atom is in each method's lowest state, which needn't be the real atom's.", "search": "The learned potentials PET-MAD-S v1.6.0 and PET-OMat-S v1.0.0 (with D3) and a third one relaxed 370 random, grown and altered starts, and any that split or came within 4.3 Å of its periodic image was dropped. r²SCAN+rVV10 at 450 eV on a 1×1 k-mesh shifted off Γ began to relax 19 of their low structures, and went on with 8, of which 3 had the full settings. A potential also chose some of the relaxations' steps, but every structure here ends on DFT's own forces (at most 0.06 eV/Å, or 0.08 in the other relaxed methods).", "definitions": "A cluster is heaped if an atom sits on top of others, or stands over 1.2 Å above one and clearly further from the slab, so an upright one counts. Any other is called flat, and can be tilted, puckered or even three-dimensional. Either may be a saddle. One under which a bond of the slab has parted counts apart, as reacted. Reactions, alloying and defects weren't searched for. But for their difference, the energies are of the lower of flat and heaped, and a positive binding is a gain.", "known_errors": "This method missed our own marks against measurements. In r²SCAN+rVV10, dimers' binding on metals had a median error of 47% (0.09 eV; always guessing the measured median gives 34%), too strong in 6 of 14, with the right sign in 10 of 11 changes over 0.1 eV. Lone atoms' binding, nearly all on metals, had a median error of 26% (0.53 eV; always guessing the measured median gives 15%), too strong in 21 of 26, with the right sign in 48 of 62 changes over 0.1 eV. Whether the flat cluster of six is the lower gave the observed wetting in 50 of 59 pairs, and wrongly said 'wets' in 9 and 'does not wet' in 0, while guessing that metals alone are wetted gets 50. No nitride, silica or passivated face was among these. A search of twice the effort from another seed, on 25 random pairs of this sort, ended over 0.1 eV lower for 8 of 129 structures and as much higher for 1 (by at most 1.2 eV, or 11% of that one's binding against free atoms). It found 6 forms that the first hadn't, and missed 3. With a denser mesh (and a metal one layer thicker) or a wider sheet, the binding per atom of 12 clusters of four against free atoms moved by at most 0.09 eV (2%). Heaped less flat moved by at most 0.11 eV (10% of its mean size), but for one case whose new search missed the lowest heap, by 2.0 eV.", "doubts": ["Some of these results are doubtful; see the notes after them."], "energies_eV": {"heaped less flat, for the whole cluster (positive if flat is lower)": {"r²SCAN+rVV10": 0.95}, "binding per atom, against lone adatoms": {"r²SCAN+rVV10": 0.02}, "binding of the last atom, against a lone adatom": {"r²SCAN+rVV10": 0.24}, "binding per atom, against free atoms": {"r²SCAN+rVV10": 2.36}}, "changes_of_form": ["In PBEsol the flat cluster fell apart.", "In rev-vdW-DF2 the flat cluster fell apart.", "In rev-vdW-DF2 the heaped cluster became flat."], "structures_in_r²SCAN+rVV10": {"surface_cell_ang": [[12.9, 0.0], [0.0, 10.39]], "flat": {"shape": "planar", "raised_atoms": 0, "distances_between_neighbours_ang": [2.89, 3.79], "each_atom's_nearest_in_the_slab_ang": ["O 2.54, Zn 2.65", "O 2.25", "O 2.34, O 2.45"], "heights_over_the_clean_slab's_highest_atom_but_H_ang": [2.2, 1.85, 1.86], "largest_move_of_a_slab_atom_but_H_ang": 0.52, "bader_charge_e": 1.19, "atoms'_Hirshfeld_moments_muB": [0.3, 0.1, 0.1], "moment_of_the_cell_muB": 1.0, "highest_filled_and_lowest_empty_level_on_the_mesh_from_the_vacuum_eV": [-4.19, -3.82], "binding_within_the_cluster_lifted_off_and_frozen_eV": 2.32, "binding_of_that_frozen_cluster_to_the_slab_eV": 4.76, "distance_to_its_periodic_image_ang": 4.6, "atoms_from_its_middle_ang": ["In -0.85 0.49 0.23", "In 0.97 2.71 -0.12", "In -0.12 -3.20 -0.11"], "nearest_slab_atoms_ang": ["O 1.37 1.53 -1.99", "O 1.28 -3.71 -1.92", "O -1.71 -3.66 -1.92", "O -1.73 1.49 -1.93", "Zn -1.80 -0.47 -2.05", "Zn 1.39 4.74 -1.82", "Zn -0.18 -3.06 -3.05", "Zn -0.23 2.12 -2.97", "Zn 1.28 -0.41 -1.95", "O -0.18 4.10 -2.96"]}, "heaped": {"shape": "planar", "raised_atoms": 1, "distances_between_neighbours_ang": [2.97, 3.07, 3.08], "each_atom's_nearest_in_the_slab_ang": ["O 2.24", "O 4.69", "O 2.22"], "heights_over_the_clean_slab's_highest_atom_but_H_ang": [1.85, 4.55, 2.1], "largest_move_of_a_slab_atom_but_H_ang": 0.51, "bader_charge_e": 0.76, "atoms'_Hirshfeld_moments_muB": [0.2, 0.3, 0.3], "moment_of_the_cell_muB": 1.0, "highest_filled_and_lowest_empty_level_on_the_mesh_from_the_vacuum_eV": [-4.35, -3.72], "binding_within_the_cluster_lifted_off_and_frozen_eV": 3.08, "binding_of_that_frozen_cluster_to_the_slab_eV": 3.05, "distance_to_its_periodic_image_ang": 8.9, "atoms_from_its_middle_ang": ["In -1.14 0.98 -0.98", "In -0.18 -0.12 1.72", "In 1.32 -0.86 -0.73"], "nearest_slab_atoms_ang": ["O 1.73 -0.33 -2.85", "O -1.42 -0.31 -2.80", "Zn -1.48 2.98 -2.69", "Zn 1.78 -2.36 -2.91", "Zn 0.18 0.33 -3.82", "O 0.12 2.27 -3.79", "Zn -3.09 0.35 -3.70"]}}, "lone_adatom": {"binding_against_the_free_atom_eV": {"r²SCAN+rVV10": 2.34, "PBEsol": 2.46, "rev-vdW-DF2": 2.42}, "in_r²SCAN+rVV10": {"each_atom's_nearest_in_the_slab_ang": ["O 2.30, O 2.30"], "heights_over_the_clean_slab's_highest_atom_but_H_ang": [1.8], "largest_move_of_a_slab_atom_but_H_ang": 0.29, "bader_charge_e": 0.74, "atoms'_Hirshfeld_moments_muB": [0.0], "moment_of_the_cell_muB": 0.0, "work_function_eV": 3.77}}, "free_atom's_unpaired_electrons": {"r²SCAN+rVV10": 1.0, "PBEsol": 1.0, "rev-vdW-DF2": 1.0, "HSE06+D3(BJ)": 1.0}, "clean_slab_in_r²SCAN+rVV10": {"band_edges_from_the_vacuum_on_a_2x2_mesh_through_Gamma_eV": [-5.91, -4.65]}, "other_runs": "Those of the lone adatom, the clean slab and the other references are in this pair's record of two atoms, and each smaller cluster's in its own.", "notes_on_the_results": {"doubts": ["The program questioned the state or energy of the lone adatom in HSE06+D3(BJ) (gap_may_close) and the heaped cluster of 2 in HSE06+D3(BJ) (gap_may_close)."]}, "run_times": ["relaxations with a learned potential, and not DFT, 4 runs (131 atoms): 1 to 17 s each on one shared H100.", "search for a cluster's structures on the learned potential PET-MAD-S v1.6.0 (131 atoms): 677 s on 8 vCPUs (AMD EPYC).", "search for a cluster's structures on the learned potential PET-OMat-S v1.0.0 (131 atoms): 493 s on 8 vCPUs (Intel Xeon).", "r²SCAN+rVV10 points of a first look at a cluster, in the DFT code, 8 runs (131 atoms): 150 to 431 s each on 8 vCPUs (AMD EPYC, AMD EPYC 9755, Intel Xeon).", "r²SCAN+rVV10 points of a first look at a cluster (first steps chosen on PET-MAD-S v1.6.0, corrected to them), in the DFT code, 6 runs (131 atoms): 186 to 307 s each on 8 vCPUs (AMD EPYC, AMD EPYC 9755, Intel Xeon).", "r²SCAN+rVV10 points of a first look at a cluster (first steps chosen on PET-OMat-S v1.0.0, corrected to them), in the DFT code, 5 runs (131 atoms): 205 to 687 s each on 8 vCPUs (AMD EPYC, AMD EPYC 9755, Intel Xeon).", "r²SCAN+rVV10 points that relax a cluster, in the DFT code, 5 runs (131 atoms): 87 to 537 s each on 8 vCPUs (AMD EPYC, Intel Xeon).", "r²SCAN+rVV10 points that relax a cluster (first steps chosen on PET-MAD-S v1.6.0, corrected to them), in the DFT code, 2 runs (131 atoms): 1,689 to 1,701 s each on 8 vCPUs (Intel Xeon).", "r²SCAN+rVV10 points that relax a cluster (first steps chosen on PET-OMat-S v1.0.0, corrected to them), in the DFT code (131 atoms): 928 s on 8 vCPUs (Intel Xeon).", "r²SCAN+rVV10 points that relax a cluster, with the search for lower states, in the DFT code, 2 runs (131 atoms): 660 to 1,274 s each on 16 vCPUs (AMD EPYC, Intel Xeon).", "r²SCAN+rVV10 points that relax a cluster, with the search for lower states (first steps chosen on PET-OMat-S v1.0.0, corrected to them), in the DFT code (131 atoms): 765 s on 16 vCPUs (AMD EPYC).", "PBEsol points that relax a cluster, with the search for lower states, in the DFT code (131 atoms): 721 s on 16 vCPUs (AMD EPYC).", "rev-vdW-DF2 points that relax a cluster, with the search for lower states, in the DFT code (131 atoms): 837 s on 16 vCPUs (AMD EPYC).", "r²SCAN+rVV10 single points of a cluster lifted off its slab, with the search for lower states, in the DFT code, 2 runs (3 atoms): 531 to 1,337 s each on 8 vCPUs (Intel Xeon).", "PBEsol points that relax a cluster, with the search for lower states (first steps chosen on PET-OMat-S v1.0.0, corrected to them), in the DFT code (131 atoms): 508 s on 16 vCPUs (AMD EPYC).", "rev-vdW-DF2 points that relax a cluster, with the search for lower states (first steps chosen on PET-OMat-S v1.0.0, corrected to them), in the DFT code (131 atoms): 1,269 s on 16 vCPUs (AMD EPYC)."]}